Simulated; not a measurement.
{"material": "amorphous Si₄₉Al₃₃Y₁₈ oxynitride with 8% N", "family": "silicate, aluminate and oxynitride glasses", "design": {"Al": 33, "Mg": 0, "Sr": 0, "La": 0, "Y": 18, "Sc": 0, "Ta": 0, "Ti": 0, "nitrogen": 8}, "nominal_atomic_percent": {"Si": 18.3, "Al": 12.32, "Y": 6.72, "O": 57.65, "N": 5.01}, "method": "One small cell of this glass, which a learned potential quenched from the melt. r²SCAN in the DFT code relaxed the atoms without spin, in a cell whose volume the potential had set, and HSE06 was run on the result. A gap lies between a cell's highest filled and lowest empty levels at Γ, so tail and defect states count. The formation energy is from the elements' crystals and O₂ and N₂ molecules, with no correction. The quench is many orders of magnitude faster than any real melt's, and the glass has no hydrogen or pores, so a deposited film may be denser or lighter. This composition may crystallise, unmix or lose nitrogen when it is really melted.", "check_against_measurements": "None of these values has been checked against measurements.", "atoms_in_the_cell": {"Al": 10, "N": 4, "O": 46, "Si": 14, "Y": 6}, "shows_crystalline_order": false, "formation_energy_ev_per_atom": -2.982, "r2scan_gap_ev": 3.726, "hse06_gap_ev": 4.651, "relaxation": {"converged": true, "steps": 8, "energy_change_ev": -0.085, "largest_force_left_ev_per_angstrom": 0.041}, "structure_from_the_learned_potential": {"cubic_cell_side_angstrom": 10.171, "positions_angstrom": {"Al": [[10.024, 2.113, 3.879], [0.971, 9.993, 0.49], [5.675, 3.869, 9.342], [7.379, 7.257, 3.838], [7.163, 0.297, 3.278], [7.994, 1.821, 5.666], [5.629, 3.932, 4.978], [1.754, 9.647, 4.768], [3.423, 2.209, 0.868], [1.288, 3.611, 9.154]], "N": [[1.193, 10.17, 6.563], [4.452, 6.941, 8.129], [3.981, 9.716, 8.468], [1.717, 2.596, 7.602]], "O": [[5.3, 9.964, 0.512], [7.658, 7.711, 5.708], [3.03, 0.733, 4.802], [7.475, 1.59, 9.652], [3.166, 8.584, 3.996], [3.193, 8.139, 0.549], [0.499, 0.442, 3.557], [5.614, 10.013, 3.908], [5.614, 4.914, 0.61], [0.997, 7.467, 7.298], [9.814, 2.219, 5.765], [6.498, 8.635, 7.87], [6.869, 6.488, 2.104], [2.522, 3.52, 0.219], [9.529, 3.637, 3.196], [2.697, 0.549, 0.535], [10.031, 5.125, 6.812], [3.755, 2.167, 2.544], [3.937, 6.069, 2.049], [4.337, 4.369, 8.311], [5.08, 2.307, 10.153], [8.297, 8.931, 3.176], [8.317, 1.385, 4.001], [1.423, 5.41, 8.942], [4.163, 2.912, 5.148], [9.079, 6.422, 8.757], [1.664, 2.722, 4.095], [4.549, 8.997, 6.104], [5.68, 4.482, 3.35], [7.395, 0.305, 6.237], [3.064, 5.515, 6.205], [9.706, 3.413, 9.73], [6.86, 1.242, 1.892], [9.895, 1.028, 0.6], [9.784, 5.888, 1.736], [0.929, 9.275, 9.133], [1.045, 5.581, 3.854], [9.464, 1.403, 8.116], [5.625, 5.301, 6.141], [7.106, 3.303, 5.745], [8.534, 5.91, 4.164], [7.167, 4.438, 8.67], [0.541, 8.8, 1.738], [5.613, 7.461, 4.078], [0.607, 8.315, 4.242], [9.077, 8.957, 7.5]], "Si": [[0.314, 6.17, 7.998], [7.655, 8.968, 6.765], [0.506, 1.555, 7.039], [6.22, 1.148, 0.464], [5.501, 5.554, 2.177], [0.499, 8.983, 7.635], [4.35, 5.594, 7.137], [9.944, 9.169, 3.139], [3.2, 2.153, 4.024], [4.763, 8.761, 4.468], [9.722, 5.239, 3.23], [4.868, 8.502, 7.673], [3.802, 9.522, 10.118], [9.108, 1.867, 9.644]], "Y": [[2.076, 7.179, 2.692], [8.229, 5.437, 0.292], [7.81, 5.417, 6.729], [3.43, 1.06, 6.972], [3.485, 5.981, 9.953], [1.511, 4.322, 5.632]]}}, "structure_relaxed_by_dft": {"cubic_cell_side_angstrom": 10.171, "positions_angstrom": {"Al": [[10.03, 2.112, 3.886], [0.973, 9.984, 0.488], [5.662, 3.897, 9.351], [7.365, 7.25, 3.858], [7.172, 0.296, 3.248], [7.99, 1.805, 5.66], [5.637, 3.936, 4.957], [1.761, 9.649, 4.779], [3.422, 2.216, 0.87], [1.276, 3.603, 9.152]], "N": [[1.213, 10.164, 6.571], [4.45, 6.943, 8.107], [4.003, 9.726, 8.451], [1.707, 2.601, 7.587]], "O": [[5.306, 9.985, 0.517], [7.623, 7.746, 5.692], [3.032, 0.743, 4.81], [7.473, 1.577, 9.632], [3.174, 8.58, 4.024], [3.217, 8.15, 0.515], [0.496, 0.439, 3.585], [5.639, 9.977, 3.882], [5.588, 4.956, 0.602], [1.014, 7.45, 7.318], [9.805, 2.201, 5.775], [6.514, 8.621, 7.89], [6.866, 6.506, 2.094], [2.518, 3.514, 0.212], [9.507, 3.639, 3.255], [2.707, 0.557, 0.501], [10.026, 5.118, 6.808], [3.752, 2.149, 2.545], [3.923, 6.091, 2.059], [4.338, 4.378, 8.296], [5.09, 2.324, 10.16], [8.316, 8.946, 3.163], [8.314, 1.377, 3.998], [1.404, 5.405, 8.948], [4.157, 2.926, 5.135], [9.06, 6.435, 8.729], [1.667, 2.737, 4.092], [4.604, 8.991, 6.094], [5.675, 4.487, 3.329], [7.371, 0.313, 6.256], [3.082, 5.518, 6.186], [9.698, 3.381, 9.705], [6.872, 1.29, 1.886], [9.894, 1.012, 0.597], [9.735, 5.868, 1.758], [0.937, 9.256, 9.14], [1.024, 5.579, 3.866], [9.487, 1.333, 8.126], [5.639, 5.299, 6.129], [7.094, 3.284, 5.745], [8.508, 5.902, 4.184], [7.161, 4.44, 8.687], [0.584, 8.801, 1.762], [5.589, 7.409, 4.069], [0.619, 8.302, 4.249], [9.087, 8.947, 7.478]], "Si": [[0.303, 6.159, 7.99], [7.646, 8.977, 6.769], [0.504, 1.544, 7.042], [6.231, 1.161, 0.463], [5.487, 5.586, 2.18], [0.514, 8.969, 7.639], [4.367, 5.59, 7.119], [9.959, 9.164, 3.151], [3.194, 2.158, 4.025], [4.785, 8.738, 4.468], [9.696, 5.234, 3.253], [4.886, 8.506, 7.662], [3.814, 9.54, 10.105], [9.107, 1.841, 9.629]], "Y": [[2.09, 7.153, 2.754], [8.183, 5.505, 0.297], [7.799, 5.425, 6.754], [3.426, 1.089, 6.981], [3.478, 6.012, 9.928], [1.524, 4.319, 5.648]]}}, "run_times": ["a learned potential's quench at 7 K/ps in LAMMPS, 4 melts to a run, 4 runs (399 atoms): 2,717 to 3,785 s each on 4 vCPUs (AMD EPYC, Intel Xeon).", "a learned potential's quench of 6 small cells in LAMMPS (83 atoms): 206 s on 4 vCPUs (AMD EPYC).", "r²SCAN relaxation, 6 runs (78 to 83 atoms): 23 to 108 s each on 16 vCPUs (AMD EPYC, Intel Xeon).", "r²SCAN single point, 6 runs (78 to 83 atoms): 9 to 13 s each on 16 vCPUs (Intel Xeon).", "HSE06 single point, 6 runs (78 to 83 atoms): 24 to 38 s each on 16 vCPUs (Intel Xeon)."]}